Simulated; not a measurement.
{"formula": "Sc2Si9B36C", "space_group": "Cm", "property": "effective masses", "method": {"name": "r²SCAN without spin–orbit coupling or phonons, as the bare bands' conductivity masses, averaged over each edge's carriers at 300 K", "program": "The DFT code and BoltzTraP2 26.3.1"}, "notes": ["A carrier's mass is the harmonic mean over directions.", "The distance to the next band is the least at one k-point, among the states within 0.1 eV of the edge.", "Coordinates of k are in the reciprocal axes of the conventional cell.", "The remaining notes are on the crystal's structure and ground state.", "In an intermetallic compound, boride, carbide or silicide of a transition metal, the gap in r²SCAN can be too wide as well as too narrow."], "caution": "Some of these results are doubtful; see the notes after them.", "values": {"electron_mass_mₑ": 0.88, "electron_masses_by_direction_mₑ": {"at 25° from [101]": 0.74, "along b": 0.8, "along [10−1]": 1.2}, "electron_density_of_states_mass_mₑ": 0.82, "effective_density_of_conduction_states_at_300_K_per_cm3": 1.9e+19, "conduction_bottom_at": "Γ", "distance_to_the_next_conduction_band_eV": 0.11, "hole_mass_mₑ": 0.82, "hole_masses_by_direction_mₑ": {"at 9° from a": 0.66, "at 9° from the normal to the ab plane": 0.91, "along b": 0.93}, "hole_density_of_states_mass_mₑ": 1.7, "effective_density_of_valence_states_at_300_K_per_cm3": 5.7e+19, "valence_top_at": "zone-boundary point k = (0, 0, 0.5)", "distance_to_the_next_valence_band_eV": 0.31}, "structure": {"cell": {"a": 12.399, "b": 10.061, "c": 7.943, "beta": 105.45}, "sites": [["Sc", "4b", 0.0019, 0.2509, -0.0027], ["Si", "2a", 0.0119, 0, 0.8411], ["Si", "2a", 0.1763, 0, 0.0739], ["Si", "2a", 0.3184, 0, 0.9287], ["Si", "2a", 0.4858, 0, 0.1551], ["Si", "2a", 0.7946, 0, 0.4569], ["Si", "4b", 0.2093, 0.1948, 0.2438], ["Si", "4b", 0.2911, 0.1936, 0.7571], ["B", "2a", 0.6235, 0, 0.0542], ["B", "2a", 0.7326, 0, 0.7739], ["B", "2a", 0.755, 0, 0.2043], ["B", "2a", 0.8715, 0, 0.9352], ["B", "4b", 0.0143, 0.157, 0.6777], ["B", "4b", 0.0385, 0.0865, 0.4805], ["B", "4b", 0.0528, 0.3248, 0.7011], ["B", "4b", 0.0925, 0.2211, 0.3774], ["B", "4b", 0.1029, 0.3708, 0.5168], ["B", "4b", 0.1326, 0.2069, 0.6082], ["B", "4b", 0.138, 0.4097, 0.8716], ["B", "4b", 0.2133, 0.3548, 0.0799], ["B", "4b", 0.2834, 0.3563, 0.9104], ["B", "4b", 0.3584, 0.4094, 0.1245], ["B", "4b", 0.3694, 0.1999, 0.3924], ["B", "4b", 0.4013, 0.3545, 0.4944], ["B", "4b", 0.4098, 0.214, 0.6261], ["B", "4b", 0.4469, 0.3213, 0.3013], ["B", "4b", 0.4616, 0.0837, 0.5226], ["B", "4b", 0.4893, 0.1516, 0.3264], ["C", "2a", 0.6826, 0, 0.5656]], "relaxed_in": "r²SCAN", "starting_structure": "a guess, made by putting other elements into another crystal's structure, and relaxing or resizing it with learned potentials"}, "ground_state": {"method": "r²SCAN", "program": "dft", "energy_above_hull_meV_per_atom": 0, "magnetic_order": "none"}, "notes_on_the_results": {"notes": ["The gap of these bands, 0.82 eV, is well under HSE06's with spin–orbit coupling, 1.40, so their edges may be other states than the real ones, or have other shapes."], "on_the_method": {"known_error": "These bands' gap is far from HSE06's, which our tests don't cover, and a light band's mass can then be off by a factor of two or more."}}, "run_times": {"this_property": ["r²SCAN single point with band energies, 5 runs (48 atoms, 50 k-points): from 25 s (bands at 39 k-points) to 2.0 min (bands at 320 k-points) on 16 vCPUs (AMD EPYC), summing to 7.9 min.", "BoltzTraP2, band interpolation and Boltzmann transport (48 atoms, 6 bands, 534 irreducible k-points): 4 s on 4 vCPUs (AMD EPYC).", "Together these used 2.1 vCPU-hours."]}}